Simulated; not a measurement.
{"material": "amorphous Ge₁₈Se₄₅.₉Te₃₆.₁", "family": "chalcogenide glasses", "design": {"Ge": 18, "As": 0, "Sb": 0, "Si": 0, "Ga": 0, "chalcogens": {"Se": 56, "Te": 44}}, "nominal_atomic_percent": {"Ge": 18, "Se": 45.92, "Te": 36.08}, "method": "One small cell of this glass, which a learned potential quenched from the melt. r²SCAN-D3 in the DFT code relaxed the atoms without spin, in a cell whose volume the potential had set, and HSE06 was run on the result. A gap lies between a cell's highest filled and lowest empty levels at Γ. The gap without tail states leaves about four orbitals per hundred atoms out of each band. The formation energy is from the elements' crystals, with no correction. The quench is many orders of magnitude faster than any real melt's, and the glass has no hydrogen or pores, so a deposited film may be denser or lighter. This composition may crystallise or unmix when it is really melted. In tests r²SCAN-D3 lowered the potential's resting cells by 20 to 75 meV/atom, so the potential's structures are approximate.", "check_against_measurements": "None of these values has been checked against measurements.", "atoms_in_the_cell": {"Ge": 15, "Se": 37, "Te": 29}, "shows_crystalline_order": false, "formation_energy_ev_per_atom": -0.052, "r2scan_gap_ev": 0.743, "r2scan_gap_without_tail_states_ev": 1.301, "hse06_gap_ev": 1.12, "hse06_gap_without_tail_states_ev": 1.756, "relaxation": {"converged": true, "steps": 31, "energy_change_ev": -3.042, "largest_force_left_ev_per_angstrom": 0.061}, "structure_from_the_learned_potential": {"cubic_cell_side_angstrom": 14.009, "positions_angstrom": {"Ge": [[1.286, 9.242, 11.319], [1.475, 4.898, 0.617], [3.581, 5.822, 3.456], [0.99, 4.867, 6.287], [12.533, 9.907, 12.452], [3.784, 7.625, 9.562], [8.961, 8.43, 12.612], [8.185, 11.099, 9.913], [8.6, 4.026, 6.063], [12.318, 3.529, 1.916], [10.466, 11.983, 8.02], [12.587, 6.999, 1.001], [6.181, 4.424, 4.245], [12.897, 12.999, 10.365], [11.863, 6.174, 7.126]], "Se": [[2.882, 6.702, 1.345], [4.227, 2.111, 9.194], [0.588, 3.898, 2.578], [1.987, 2.725, 5.951], [4.236, 3.525, 3.249], [12.288, 5.093, 9.194], [9.67, 9.799, 8.618], [8.408, 3.863, 3.662], [7.975, 10.563, 12.221], [12.879, 8.356, 6.94], [2.955, 7.643, 11.794], [11.178, 9.255, 5.572], [0.69, 10.272, 13.376], [13.128, 8.55, 10.606], [9.81, 2.294, 7.132], [9.527, 7.183, 10.687], [6.05, 8.35, 9.38], [6.257, 3.819, 6.523], [2.419, 8.685, 7.959], [12.81, 4.927, 5.353], [5.747, 6.72, 3.899], [2.109, 1.125, 0.237], [12.231, 2.294, 13.892], [12.83, 11.95, 8.248], [1.17, 13.437, 10.926], [3.983, 5.312, 9.074], [4.549, 13.801, 8.69], [11.031, 8.806, 0.025], [10.123, 12.594, 5.73], [13.818, 5.955, 13.264], [5.234, 10.149, 0.334], [11.305, 2.242, 3.649], [2.305, 6.617, 5.33], [11.505, 11.996, 12.019], [11.022, 5.524, 1.97], [9.133, 13.261, 9.549], [12.139, 1.248, 10.102]], "Te": [[3.851, 11.667, 12.794], [3.977, 0.188, 1.729], [0.593, 1.923, 10.293], [5.811, 10.887, 8.868], [13.293, 0.538, 3.9], [3.702, 10.048, 2.407], [10.086, 4.98, 11.889], [5.746, 13.558, 11.99], [7.98, 4.613, 13.627], [9.3, 6.388, 6.881], [6.44, 5.266, 9.956], [6.494, 2.508, 10.32], [13.977, 1.286, 6.485], [6.276, 0.962, 0.292], [7.165, 7.204, 0.037], [0.853, 5.197, 8.914], [10.458, 13.148, 1.745], [6.653, 12.61, 3.597], [4.456, 13.744, 6.117], [1.598, 12.431, 3.338], [2.292, 12.03, 5.934], [8.388, 0.435, 6.015], [5.693, 10.123, 4.299], [9.842, 1.352, 0.139], [2.162, 10.804, 9.432], [12.26, 10.24, 3.466], [2.963, 3.283, 13.202], [0.035, 8.266, 2.769], [8.201, 11.621, 1.477]]}}, "structure_relaxed_by_dft": {"cubic_cell_side_angstrom": 14.009, "positions_angstrom": {"Ge": [[1.395, 9.465, 11.101], [1.534, 5.047, 0.777], [3.546, 5.892, 3.666], [0.851, 4.718, 6.332], [12.692, 9.968, 12.42], [3.74, 7.776, 9.051], [9.0, 8.108, 12.778], [8.178, 10.749, 10.061], [8.662, 3.823, 5.968], [12.378, 3.61, 1.892], [10.364, 11.82, 8.286], [12.669, 7.152, 0.998], [6.138, 4.365, 4.351], [12.786, 13.14, 10.533], [11.698, 6.133, 7.123]], "Se": [[2.811, 6.888, 1.639], [3.561, 2.098, 8.954], [0.615, 3.896, 2.619], [1.954, 2.664, 5.897], [4.128, 3.611, 3.321], [12.159, 5.066, 9.169], [9.93, 9.564, 9.029], [8.299, 3.733, 3.581], [7.609, 9.929, 12.207], [12.43, 8.419, 7.05], [3.146, 7.88, 11.355], [10.911, 9.034, 5.331], [0.867, 10.264, 13.299], [13.215, 8.617, 10.573], [9.98, 2.193, 7.033], [9.345, 6.63, 10.999], [6.003, 8.286, 8.448], [6.366, 3.555, 6.588], [2.138, 8.992, 7.818], [12.679, 4.828, 5.416], [5.718, 6.716, 4.148], [2.647, 1.318, 0.136], [12.627, 2.393, 13.856], [12.713, 12.104, 8.376], [1.059, 13.467, 11.147], [3.93, 5.464, 8.469], [4.457, 13.949, 8.372], [11.15, 8.922, 0.008], [9.612, 12.359, 6.051], [13.985, 6.135, 13.324], [4.914, 9.699, 0.252], [11.204, 2.403, 3.499], [2.227, 6.528, 5.568], [11.532, 12.003, 12.229], [11.115, 5.65, 1.927], [9.007, 12.98, 9.895], [12.082, 1.355, 10.355]], "Te": [[3.889, 11.782, 13.15], [4.745, 0.567, 1.568], [0.72, 1.831, 9.91], [6.172, 10.801, 8.427], [13.465, 0.372, 3.867], [4.153, 10.062, 2.677], [9.587, 4.471, 12.442], [5.778, 13.137, 11.779], [7.132, 4.74, 13.632], [9.125, 6.178, 6.957], [5.48, 5.188, 10.61], [5.217, 2.382, 10.965], [0.131, 0.979, 6.463], [6.686, 1.092, 13.758], [7.711, 7.196, 0.838], [0.735, 5.101, 8.972], [10.307, 0.057, 2.063], [7.403, 12.674, 3.177], [4.612, 13.703, 5.867], [1.697, 12.763, 3.117], [2.655, 11.77, 5.439], [8.211, 0.374, 6.601], [6.51, 10.25, 4.05], [10.257, 1.485, 13.708], [2.079, 11.177, 9.276], [12.349, 10.391, 3.748], [3.056, 3.613, 13.187], [0.063, 8.546, 2.734], [8.755, 11.924, 0.897]]}}, "run_times": ["a learned potential's quench at 0.5 K/ps in LAMMPS, 4 melts to a run, 4 runs (399 to 401 atoms): 6,477 to 6,506 s each on 4 vCPUs (AMD EPYC).", "a learned potential's quench of 6 small cells in LAMMPS (80 atoms): 208 s on 4 vCPUs (AMD EPYC).", "r²SCAN-D3 relaxation, 6 runs (80 to 81 atoms): 347 to 676 s each on 16 vCPUs (Intel Xeon).", "r²SCAN-D3 single point, 6 runs (80 to 81 atoms): 27 to 62 s each on 16 vCPUs (Intel Xeon).", "HSE06 single point, 6 runs (80 to 81 atoms): 268 to 485 s each on 16 vCPUs (AMD EPYC, Intel Xeon)."]}